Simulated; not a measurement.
{"subject": "Diffusion of O along the Σ9 (111)/(-1-15)[1-10] asymmetric tilt boundary of Cu (fcc)", "series": ["Solutes and the host's own atoms diffusing along the Σ9 (111)/(-1-15)[1-10] asymmetric tilt boundary of Cu (fcc), in which the moving element changes", "Diffusion of O along grain boundaries of Cu (fcc), in which the boundary changes", "Diffusion of O along the Σ9 (111)/(-1-15)[1-10] asymmetric tilt boundary of metals, in which the host changes"], "method": "Plane-wave PAW r²SCAN, at a cutoff of 540 eV, with no spin–orbit coupling, zero-point energy, tunnelling or entropy. The periodic cell has 216 sites and one defect, 7.6 Å from its images. Its size is fixed, as are the atoms at its second boundary, 13.3 Å away on one side and 11.8 Å on the other side. The perfect crystal's cell has 108 sites, and meshes that are about as dense. A learned potential proposed the defect's forms and the hops between them, some of several atoms at once, within about 4.5 Å of the boundary. An optimiser of ours then relaxed on r²SCAN's forces the forms that might be lowest, and the forms and saddles of the lowest routes, aiming at 0.03 eV/Å, on 3 k-points and with a Gaussian smearing of 0.25 eV. Those runs had no spin. For some lesser hop it found only a path that stays under the route's top, and no saddle. Hops in which atoms pass from site to site in a ring round the cell were left out. Each relaxed hop was traced from end to end, in steps that move no atom by more than about 1 Å, so a short one may have no points but its ends and its top. No frequencies were calculated. Each energy is a single point on 24 k-points, with a search for lower electronic states, extrapolated from a smearing of 0.15 eV. There the program solves a few k-points and interpolates to the rest, and the search's trials take a coarser mesh. The other methods are such single points on r²SCAN's deciding structures, on 24 k-points, scaled to their own volume of Cu: PBEsol (510 eV, lengths × 0.9964) and RPBE (510 eV, lengths × 1.0269). Lengths, charges and moments are r²SCAN's. A route is a chain of hops that carries O on without end, at least partly along the named direction, and its migration barrier is its highest point over that defect's lowest form. Each activation energy counts from the lowest state in its own cell, so where the boundary binds the mover it can have a higher one than the crystal and still carry more. An activation energy adds the cost of forming that defect from the lowest state of O in the same cell, with the host's atoms taken from or given to the perfect crystal. O was made to travel only as an interstitial.", "known_errors": "In random cases without a gap, a second search, twice as hard and on another potential, changed the easiest direction's value by 0.03 eV on average (2% of the mean value), and by over 0.1 eV in 4 of 32, and the other direction's by 0.02 eV on average (1% of the mean value), and by over 0.1 eV in 3 of 32. In tests, mostly of metals' grain boundaries, a new search in a cell of about twice the area changed the easiest direction's value by 0.15 eV on average (8% of the mean value), and by over 0.1 eV in 7 of 12, and the other direction's by 0.13 eV on average (6% of the mean value), and by over 0.1 eV in 3 of 11. One ordered boundary or interface at 0 K isn't a real one, which is more disordered and has many routes.", "lab_check": "This sort missed its lab check, of activation energies in metals. Differences between guests in one metal were off by 0.41 eV, or 148% of their measured size. Differences between metals' self-diffusion were off by 0.50 eV, or 54% of their measured size. Most guests' measurements are of the triple product, which includes segregation, and were compared with the route's top over the guest in the perfect crystal. The median of three of our higher-energy boundaries stood for a polycrystal. Each was taken in its easiest direction, though a real polycrystal needs the harder ones too.", "clean_boundary": {"method": "r²SCAN", "crystal": "fcc", "sigma": 9, "disorientation_deg": 38.94, "energy_J_m2": 0.731, "excess_volume_A": 0.14, "work_of_separation_J_m2": 2.71, "roomiest_hole_radius_A": 1.91, "roomiest_hole_radius_in_the_bulk_A": 1.79, "repeat_in_coincidence_cells": 2, "found_by": "A search of 11,649 trials on interatomic potentials, ranked by the learned PET-MAD, varied the grains' slide, the boundary's number of atoms and its repeat, at the crystal's composition. r²SCAN relaxed the lowest candidates, and this is the lowest of those that ended soundly, or the simplest that ties with it. Another form lies within 3% of its energy. A candidate whose thin grains transformed to their middles fell lower, so this form is metastable in this cell."}, "in_the_perfect_crystal": [{"defect": "O on a site", "searched": {"PET-MAD": {"starts": 5, "forms": 1}, "r²SCAN": {"forms": 1}}, "forms": [{"form": "A", "O": {"neighbours_A": {"Cu": [2.0, 2.0, 2.0, 2.0]}, "next_atom_beyond_those_A": 2.66, "Voronoi_volume_A3": 10.8, "from_the_nearest_Cu_site_A": 0.98, "Bader_charge_e": -1.06}, "over_the_lowest_form_eV": {"r²SCAN": 0.0}}], "lowest_form_over_the_lowest_state_of_O_here_eV": {"r²SCAN": 0.28, "PBEsol": 0.25, "RPBE": 0.21}}, {"defect": "O as an interstitial", "searched": {"PET-MAD": {"starts": 23, "forms": 2, "paths": 8}, "r²SCAN": {"forms": 2, "paths": 1}}, "forms": [{"form": "A", "O": {"neighbours_A": {"Cu": [1.96, 1.96, 1.96, 1.97, 1.97, 1.97]}, "next_atom_beyond_those_A": 3.13, "Voronoi_volume_A3": 7.6, "Bader_charge_e": -1.17}, "over_the_lowest_form_eV": {"r²SCAN": 0.0}}, {"form": "B", "O": {"neighbours_A": {"Cu": [1.85, 1.85, 1.85, 1.85]}, "next_atom_beyond_those_A": 2.99, "Voronoi_volume_A3": 9.1, "Bader_charge_e": -1.09}, "over_the_lowest_form_eV": {"r²SCAN": 0.46}}], "lowest_form_over_the_lowest_state_of_O_here_eV": {"r²SCAN": 0.0, "PBEsol": 0.0, "RPBE": 0.0}, "main_hops": [{"hop": 1, "between_forms": ["A", "B"], "atoms_that_move_A": [["O", 1.54]], "O_at_the_top": {"neighbours_A": {"Cu": [1.84, 1.84, 1.85, 2.1]}, "next_atom_beyond_those_A": 2.49, "Voronoi_volume_A3": 8.6, "Bader_charge_e": -1.1}, "top_over_its_two_ends_eV": {"r²SCAN": [0.59, 0.14]}, "top_over_the_lowest_form_eV": {"r²SCAN": 0.59}}], "lowest_route_in_any_direction": {"hops_in_a_repeat": 2, "repeat_A": 2.53, "highest_hop": 1, "migration_barrier_eV": {"r²SCAN": 0.59, "PBEsol": 0.57, "RPBE": 0.47}}}], "at_the_boundary": [{"defect": "O on a site", "searched": {"PET-MAD": {"starts": 42, "forms": 26}, "r²SCAN": {"forms": 1}}, "forms": [{"form": "A", "O": {"height_A": 0.18, "neighbours_A": {"Cu": [1.98, 1.99, 1.99, 2.0, 2.0]}, "next_atom_beyond_those_A": 3.02, "Voronoi_volume_A3": 10.2, "from_the_nearest_Cu_site_A": 1.6, "Bader_charge_e": -1.11}, "over_the_lowest_form_eV": {"r²SCAN": 0.0}}], "lowest_form_over_the_lowest_state_of_O_here_eV": {"r²SCAN": 0.29, "PBEsol": 0.34, "RPBE": 0.26}}, {"defect": "O as an interstitial", "searched": {"PET-MAD": {"starts": 158, "forms": 71, "paths": 369}, "r²SCAN": {"forms": 28, "paths": 16, "further_tops_looked_at": 22}}, "forms": [{"form": "A", "O": {"height_A": 0.38, "neighbours_A": {"Cu": [1.94, 1.99, 1.99, 2.0, 2.01]}, "next_atom_beyond_those_A": 2.59, "Voronoi_volume_A3": 9.1, "Bader_charge_e": -1.12}, "over_the_lowest_form_eV": {"r²SCAN": 0.0}}, {"form": "B", "O": {"height_A": 0.13, "neighbours_A": {"Cu": [1.95, 1.99, 1.99, 2.0, 2.0]}, "next_atom_beyond_those_A": 2.61, "Voronoi_volume_A3": 9.1, "Bader_charge_e": -1.12}, "over_the_lowest_form_eV": {"r²SCAN": 0.05}}, {"form": "C", "O": {"height_A": 2.12, "neighbours_A": {"Cu": [1.96, 1.98, 2.04, 2.05, 2.16, 2.2]}, "next_atom_beyond_those_A": 2.75, "Voronoi_volume_A3": 8.9, "Bader_charge_e": -1.13}, "over_the_lowest_form_eV": {"r²SCAN": 0.06}}, {"form": "D", "O": {"height_A": 2.23, "neighbours_A": {"Cu": [1.93, 1.93, 2.11, 2.12, 2.16, 2.18]}, "next_atom_beyond_those_A": 2.94, "Voronoi_volume_A3": 9.0, "Bader_charge_e": -1.12}, "over_the_lowest_form_eV": {"r²SCAN": 0.21}}, {"form": "E", "O": {"height_A": 2.25, "neighbours_A": {"Cu": [1.92, 1.97, 1.97, 1.97, 1.98]}, "next_atom_beyond_those_A": 2.52, "Voronoi_volume_A3": 8.7, "Bader_charge_e": -1.13}, "over_the_lowest_form_eV": {"r²SCAN": 0.31}}, {"form": "F", "O": {"height_A": 2.4, "neighbours_A": {"Cu": [1.95, 1.95, 1.97, 1.99, 1.99, 2.02]}, "next_atom_beyond_those_A": 3.09, "Voronoi_volume_A3": 7.8, "Bader_charge_e": -1.16}, "over_the_lowest_form_eV": {"r²SCAN": 0.61}}, {"form": "G", "O": {"height_A": 2.51, "neighbours_A": {"Cu": [1.92, 1.94, 1.94, 1.97, 1.98, 2.24]}, "next_atom_beyond_those_A": 2.84, "Voronoi_volume_A3": 8.1, "Bader_charge_e": -1.14}, "over_the_lowest_form_eV": {"r²SCAN": 0.74}}, {"form": "H", "O": {"height_A": 2.38, "neighbours_A": {"Cu": [1.94, 1.94, 1.95, 1.97, 2.03, 2.03]}, "next_atom_beyond_those_A": 3.07, "Voronoi_volume_A3": 7.8, "Bader_charge_e": -1.16}, "over_the_lowest_form_eV": {"r²SCAN": 0.83}}, {"form": "I", "O": {"height_A": 4.58, "neighbours_A": {"Cu": [1.95, 1.96, 1.96, 1.97, 1.97, 2.01]}, "next_atom_beyond_those_A": 2.99, "Voronoi_volume_A3": 7.6, "Bader_charge_e": -1.17}, "over_the_lowest_form_eV": {"r²SCAN": 0.9}}, {"form": "J", "O": {"height_A": 2.99, "neighbours_A": {"Cu": [1.84, 1.84, 1.85, 1.85]}, "next_atom_beyond_those_A": 2.93, "Voronoi_volume_A3": 9.0, "Bader_charge_e": -1.09}, "over_the_lowest_form_eV": {"r²SCAN": 1.48}}], "lowest_form_over_the_lowest_state_of_O_here_eV": {"r²SCAN": 0.0, "PBEsol": 0.0, "RPBE": 0.0}, "main_hops": [{"hop": 1, "between_forms": ["C", "D"], "atoms_that_move_A": [["O", 1.34]], "O_at_the_top": {"height_A": 2.23, "neighbours_A": {"Cu": [1.93, 1.93, 2.11, 2.12, 2.16, 2.18]}, "next_atom_beyond_those_A": 2.94, "Voronoi_volume_A3": 9.0, "Bader_charge_e": -1.12}, "top": "Its higher end, as no barrier was found between the two.", "top_over_its_two_ends_eV": {"r²SCAN": [0.16, 0.0]}, "top_over_the_lowest_form_eV": {"r²SCAN": 0.21}}, {"hop": 2, "between_forms": ["E", "F"], "atoms_that_move_A": [["O", 2.97]], "O_at_the_top": {"height_A": 2.82, "neighbours_A": {"Cu": [1.84, 1.85, 1.85, 2.04]}, "next_atom_beyond_those_A": 2.43, "Voronoi_volume_A3": 8.7, "Bader_charge_e": -1.11}, "top_over_its_two_ends_eV": {"r²SCAN": [0.96, 0.65]}, "top_over_the_lowest_form_eV": {"r²SCAN": 1.26}}, {"hop": 3, "between_forms": ["I", "G"], "atoms_that_move_A": [["O", 2.6]], "O_at_the_top": {"height_A": 3.51, "neighbours_A": {"Cu": [1.85, 1.87, 1.87, 2.12, 2.27, 2.29]}, "next_atom_beyond_those_A": 2.76, "Voronoi_volume_A3": 8.5, "Bader_charge_e": -1.11}, "top_over_its_two_ends_eV": {"r²SCAN": [0.4, 0.56]}, "top_over_the_lowest_form_eV": {"r²SCAN": 1.3}}, {"hop": 4, "between_forms": ["H", "J"], "atoms_that_move_A": [["O", 1.72]], "O_at_the_top": {"height_A": 2.65, "neighbours_A": {"Cu": [1.85, 1.87, 1.88, 2.03]}, "next_atom_beyond_those_A": 2.5, "Voronoi_volume_A3": 8.8, "Bader_charge_e": -1.09}, "top_over_its_two_ends_eV": {"r²SCAN": [0.69, 0.04]}, "top_over_the_lowest_form_eV": {"r²SCAN": 1.52}}, {"hop": 5, "between_forms": ["I", "J"], "atoms_that_move_A": [["O", 1.59]], "O_at_the_top": {"height_A": 3.32, "neighbours_A": {"Cu": [1.82, 1.84, 1.84, 1.9]}, "next_atom_beyond_those_A": 2.75, "Voronoi_volume_A3": 8.8, "Bader_charge_e": -1.09}, "top_over_its_two_ends_eV": {"r²SCAN": [0.64, 0.06]}, "top_over_the_lowest_form_eV": {"r²SCAN": 1.54}}], "lowest_route_along_[1-10]": {"hops_in_a_repeat": 2, "repeat_A": {"[1-10]": 2.53, "[11-2]": 0.0}, "highest_hop": 1, "migration_barrier_eV": {"r²SCAN": 0.21, "PBEsol": 0.2, "RPBE": 0.2}}, "lowest_route_along_[11-2]": {"highest_hop": 5, "migration_barrier_eV": {"r²SCAN": 1.54, "PBEsol": 1.53, "RPBE": 1.28}}}], "result": {"in the perfect crystal": {"carried_in_r²SCAN_by": "O as an interstitial", "activation_energy_eV": {"r²SCAN": 0.59, "PBEsol": 0.57, "RPBE": 0.47}}, "along [1-10]": {"carried_in_r²SCAN_by": "O as an interstitial", "activation_energy_eV": {"r²SCAN": 0.21, "PBEsol": 0.2, "RPBE": 0.2}}, "along [11-2]": {"carried_in_r²SCAN_by": "O as an interstitial", "activation_energy_eV": {"r²SCAN": 1.54, "PBEsol": 1.53, "RPBE": 1.28}}, "segregation_energy_eV_negative_if_bound": {"r²SCAN": -0.83, "PBEsol": -0.85, "RPBE": -0.72}, "easiest_top_over_the_lowest_state_in_the_perfect_crystal_eV": {"r²SCAN": -0.61, "PBEsol": -0.65, "RPBE": -0.52}, "easiest_direction_less_the_perfect_crystal_eV": {"r²SCAN": -0.38, "PBEsol": -0.37, "RPBE": -0.27}, "agreement": "The methods agree on the sign. In r²SCAN, PBEsol and RPBE the activation energy is lower along the boundary. They span 0.11 eV, or 29% of the largest.", "with_the_segregation_energy_counted": {"about": "That difference plus the segregation energy is the change in the activation energy of the flux of O, while it's dilute and in equilibrium with the perfect crystal. A strongly bound one soon fills its sites, and then gains less.", "easiest_direction_less_the_perfect_crystal_eV": {"r²SCAN": -1.21, "PBEsol": -1.22, "RPBE": -0.99}, "agreement": "The methods agree on the sign. In r²SCAN, PBEsol and RPBE that flux has a lower activation energy along the boundary. They span 0.23 eV, or 19% of the largest."}, "log10_rates": {"about": "The common logarithm of (kT/h) exp(−E/kT), per second, with that activation energy as E. The prefactor is assumed, and entropies and correlation are left out, so it may be off by a few powers of ten.", "at_100_C": {"easiest direction": {"r²SCAN": 10.1, "PBEsol": 10.2, "RPBE": 10.2, "spread": 0.1}, "perfect crystal": {"r²SCAN": 4.9, "PBEsol": 5.2, "RPBE": 6.5, "spread": 1.6}}, "at_400_C": {"easiest direction": {"r²SCAN": 11.6, "PBEsol": 11.6, "RPBE": 11.6, "spread": 0.0}, "perfect crystal": {"r²SCAN": 8.7, "PBEsol": 8.9, "RPBE": 9.6, "spread": 0.9}}}}, "structures": {"of": "O as an interstitial, at the boundary, relaxed in r²SCAN", "cell_A": [[7.5851, 0.0, 0.0], [0.0, 13.1378, 0.0], [0.0, 6.1468, 25.0538]], "boundary_at_z_A": 12.53, "symbols": "Cu Cu Cu Cu Cu Cu Cu Cu Cu Cu Cu Cu Cu Cu Cu Cu Cu Cu Cu Cu Cu Cu Cu Cu Cu Cu Cu Cu Cu Cu Cu Cu Cu Cu Cu Cu Cu Cu Cu Cu Cu Cu Cu Cu Cu Cu Cu Cu Cu Cu Cu Cu Cu Cu Cu Cu Cu Cu Cu Cu Cu Cu Cu Cu Cu Cu Cu Cu Cu Cu Cu Cu Cu Cu Cu Cu Cu Cu Cu Cu Cu Cu Cu Cu Cu Cu Cu Cu Cu Cu Cu Cu Cu Cu Cu Cu Cu Cu Cu Cu Cu Cu Cu Cu Cu Cu Cu Cu Cu Cu Cu Cu Cu Cu Cu Cu Cu Cu Cu Cu Cu Cu Cu Cu Cu Cu Cu Cu Cu Cu Cu Cu Cu Cu Cu Cu Cu Cu Cu Cu Cu Cu Cu Cu Cu Cu Cu Cu Cu Cu Cu Cu Cu Cu Cu Cu Cu Cu Cu Cu Cu Cu Cu Cu Cu Cu Cu Cu Cu Cu Cu Cu Cu Cu Cu Cu Cu Cu Cu Cu Cu Cu Cu Cu Cu Cu Cu Cu Cu Cu Cu Cu Cu Cu Cu Cu Cu Cu Cu Cu Cu Cu Cu Cu Cu Cu Cu Cu Cu Cu Cu Cu Cu Cu Cu Cu O", "lowest_form_A": [[1.9, 10.55, 0.31], [0.63, 3.9, 0.61], [0.63, 8.4, 0.72], [0.63, 12.74, 0.75], [1.9, 6.12, 0.78], [1.9, 1.79, 0.84], [0.63, 15.67, 23.06], [1.9, 9.43, 23.23], [0.63, 18.06, 23.55], [0.63, 11.55, 23.76], [1.9, 13.73, 23.87], [0.63, 7.41, 23.9], [4.42, 10.55, 0.31], [3.16, 3.9, 0.61], [3.16, 8.4, 0.72], [3.16, 12.74, 0.75], [4.42, 6.12, 0.78], [4.42, 1.79, 0.84], [3.16, 15.67, 23.06], [4.42, 9.43, 23.23], [3.16, 18.06, 23.55], [3.16, 11.55, 23.76], [4.42, 13.73, 23.87], [3.16, 7.41, 23.9], [6.95, 10.55, 0.31], [5.69, 3.9, 0.61], [5.69, 8.4, 0.72], [5.69, 12.74, 0.75], [6.95, 6.12, 0.78], [6.95, 1.79, 0.84], [5.69, 15.67, 23.06], [6.95, 9.43, 23.23], [5.69, 18.06, 23.55], [5.69, 11.55, 23.76], [6.95, 13.73, 23.87], [5.69, 7.41, 23.9], [0.63, 9.9, 2.62], [1.9, 12.02, 2.74], [1.9, 7.67, 2.76], [1.9, 3.29, 2.78], [0.63, 5.44, 2.79], [0.63, 1.07, 2.84], [1.9, 9.15, 4.74], [0.64, 11.31, 4.79], [0.64, 6.94, 4.8], [1.9, 13.49, 4.84], [0.63, 2.56, 4.85], [1.9, 4.74, 4.85], [0.64, 8.41, 6.82], [1.9, 10.58, 6.85], [0.64, 12.78, 6.88], [1.9, 6.22, 6.87], [1.9, 1.82, 6.9], [0.63, 4.01, 6.92], [1.9, 12.04, 8.89], [1.9, 7.7, 8.89], [0.64, 9.85, 8.92], [0.63, 5.49, 8.91], [0.64, 14.25, 8.97], [1.89, 3.27, 8.98], [0.64, 11.31, 10.9], [0.64, 7.0, 10.92], [1.89, 13.47, 10.96], [1.9, 4.76, 10.92], [1.9, 9.21, 11.1], [0.62, 15.69, 11.26], [1.9, 11.86, 12.9], [0.64, 5.52, 12.86], [1.9, 7.7, 13.0], [1.82, 14.33, 13.26], [0.64, 9.83, 13.52], [1.85, 3.7, 13.97], [0.64, 12.75, 14.75], [1.9, 6.09, 14.87], [0.63, 15.13, 15.34], [1.91, 8.49, 15.31], [1.9, 10.88, 15.75], [0.63, 4.34, 16.03], [1.9, 13.42, 16.76], [0.64, 6.87, 16.83], [0.64, 9.26, 17.34], [1.89, 15.83, 17.42], [0.64, 11.63, 17.9], [1.9, 5.13, 18.07], [0.64, 14.15, 18.8], [1.9, 7.61, 18.88], [0.64, 16.58, 19.45], [1.9, 9.98, 19.42], [1.9, 12.37, 19.94], [0.63, 5.85, 20.09], [1.9, 14.94, 20.86], [0.63, 8.37, 21.02], [0.63, 10.76, 21.46], [1.9, 17.28, 21.52], [0.64, 13.16, 21.9], [1.9, 6.53, 22.06], [3.16, 9.9, 2.62], [4.43, 12.02, 2.74], [4.43, 7.67, 2.75], [4.43, 3.29, 2.78], [3.16, 5.44, 2.79], [3.16, 1.07, 2.83], [4.43, 9.15, 4.74], [3.16, 11.31, 4.78], [3.16, 6.94, 4.8], [4.43, 13.49, 4.84], [3.16, 2.55, 4.84], [4.43, 4.74, 4.85], [3.16, 8.41, 6.82], [4.43, 10.58, 6.85], [3.16, 12.77, 6.87], [4.43, 6.22, 6.86], [4.43, 1.82, 6.9], [3.16, 4.0, 6.91], [4.43, 12.04, 8.89], [4.43, 7.7, 8.89], [3.17, 9.84, 8.93], [3.17, 5.49, 8.9], [3.17, 14.23, 8.94], [4.45, 3.26, 8.98], [3.17, 11.31, 10.91], [3.17, 7.0, 10.92], [4.45, 13.48, 10.97], [4.44, 4.75, 10.92], [4.43, 9.21, 11.1], [3.17, 15.67, 10.97], [4.44, 11.86, 12.9], [3.17, 5.55, 12.87], [4.43, 7.7, 13.0], [4.52, 14.34, 13.26], [3.17, 9.83, 13.52], [4.49, 3.7, 13.97], [3.17, 12.75, 14.76], [4.43, 6.09, 14.87], [3.17, 15.11, 15.41], [4.43, 8.49, 15.31], [4.43, 10.88, 15.75], [3.17, 4.36, 16.07], [4.44, 13.42, 16.76], [3.17, 6.87, 16.83], [3.17, 9.27, 17.35], [4.44, 15.83, 17.42], [3.16, 11.63, 17.9], [4.43, 5.13, 18.07], [3.17, 14.15, 18.8], [4.43, 7.61, 18.88], [3.16, 16.58, 19.45], [4.43, 9.98, 19.42], [4.43, 12.37, 19.94], [3.16, 5.85, 20.08], [4.43, 14.94, 20.86], [3.16, 8.37, 21.02], [3.16, 10.76, 21.45], [4.42, 17.28, 21.52], [3.16, 13.16, 21.9], [4.42, 6.53, 22.06], [5.69, 9.9, 2.62], [6.95, 12.03, 2.75], [6.95, 7.67, 2.76], [6.96, 3.29, 2.78], [5.69, 5.44, 2.79], [5.69, 1.07, 2.83], [6.96, 9.15, 4.74], [5.69, 11.31, 4.79], [5.69, 6.94, 4.8], [6.96, 13.49, 4.85], [5.7, 2.55, 4.85], [6.96, 4.74, 4.86], [5.69, 8.41, 6.82], [6.96, 10.59, 6.85], [5.69, 12.78, 6.88], [6.96, 6.22, 6.86], [6.96, 1.83, 6.92], [5.7, 4.0, 6.92], [6.96, 12.06, 8.9], [6.96, 7.7, 8.9], [5.7, 9.85, 8.92], [5.7, 5.49, 8.9], [5.69, 14.25, 8.98], [6.96, 3.26, 9.02], [5.7, 11.31, 10.9], [5.7, 7.0, 10.92], [6.96, 13.5, 10.99], [6.96, 4.73, 10.96], [6.96, 9.2, 11.1], [5.72, 15.69, 11.26], [6.96, 11.86, 12.9], [5.69, 5.53, 12.86], [6.96, 7.7, 13.0], [6.96, 14.39, 13.22], [5.7, 9.83, 13.52], [6.96, 3.62, 13.78], [5.7, 12.75, 14.76], [6.96, 6.08, 14.86], [5.71, 15.13, 15.34], [6.96, 8.48, 15.31], [6.96, 10.88, 15.74], [5.7, 4.34, 16.03], [6.96, 13.42, 16.76], [5.7, 6.87, 16.83], [5.7, 9.26, 17.34], [6.96, 15.82, 17.42], [5.69, 11.63, 17.9], [6.96, 5.12, 18.06], [5.69, 14.15, 18.8], [6.96, 7.61, 18.88], [5.69, 16.58, 19.45], [6.96, 9.98, 19.42], [6.96, 12.37, 19.94], [5.69, 5.85, 20.08], [6.96, 14.94, 20.86], [5.69, 8.37, 21.02], [5.69, 10.76, 21.46], [6.95, 17.28, 21.52], [5.69, 13.16, 21.9], [6.95, 6.53, 22.06], [3.17, 15.75, 12.91]], "top_of_the_easiest_route_A": [[1.9, 10.55, 0.31], [0.63, 3.9, 0.61], [0.63, 8.4, 0.72], [0.63, 12.74, 0.75], [1.9, 6.12, 0.78], [1.9, 1.79, 0.84], [0.63, 15.67, 23.06], [1.9, 9.43, 23.23], [0.63, 18.06, 23.55], [0.63, 11.55, 23.76], [1.9, 13.73, 23.87], [0.63, 7.41, 23.9], [4.42, 10.55, 0.31], [3.16, 3.9, 0.61], [3.16, 8.4, 0.72], [3.16, 12.74, 0.75], [4.42, 6.12, 0.78], [4.42, 1.79, 0.84], [3.16, 15.67, 23.06], [4.42, 9.43, 23.23], [3.16, 18.06, 23.55], [3.16, 11.55, 23.76], [4.42, 13.73, 23.87], [3.16, 7.41, 23.9], [6.95, 10.55, 0.31], [5.69, 3.9, 0.61], [5.69, 8.4, 0.72], [5.69, 12.74, 0.75], [6.95, 6.12, 0.78], [6.95, 1.79, 0.84], [5.69, 15.67, 23.06], [6.95, 9.43, 23.23], [5.69, 18.06, 23.55], [5.69, 11.55, 23.76], [6.95, 13.73, 23.87], [5.69, 7.41, 23.9], [0.63, 9.88, 2.62], [1.9, 12.01, 2.73], [1.9, 7.66, 2.75], [1.9, 3.29, 2.78], [0.63, 5.44, 2.8], [0.63, 1.07, 2.82], [1.9, 9.13, 4.74], [0.64, 11.29, 4.76], [0.64, 6.93, 4.8], [1.9, 13.48, 4.81], [0.64, 2.55, 4.83], [1.9, 4.73, 4.87], [0.64, 8.39, 6.83], [1.9, 10.55, 6.84], [0.64, 12.73, 6.79], [1.9, 6.21, 6.87], [1.92, 1.83, 6.86], [0.64, 3.99, 6.95], [1.92, 12.02, 8.84], [1.91, 7.71, 8.9], [0.64, 9.84, 8.96], [0.64, 5.51, 8.9], [0.65, 14.1, 8.74], [1.94, 3.25, 9.07], [0.64, 11.46, 10.85], [0.64, 7.11, 10.94], [1.94, 13.66, 10.97], [1.92, 4.89, 10.92], [1.91, 9.34, 11.18], [0.65, 16.15, 12.0], [1.9, 11.91, 12.85], [0.64, 5.51, 12.88], [1.9, 7.73, 13.03], [1.93, 14.39, 13.31], [0.64, 9.89, 13.58], [1.93, 3.66, 13.95], [0.64, 12.73, 14.74], [1.9, 6.1, 14.88], [0.64, 15.12, 15.35], [1.9, 8.5, 15.34], [1.9, 10.89, 15.79], [0.64, 4.36, 16.05], [1.9, 13.42, 16.75], [0.64, 6.88, 16.84], [0.64, 9.27, 17.37], [1.9, 15.82, 17.41], [0.64, 11.64, 17.92], [1.9, 5.13, 18.07], [0.64, 14.15, 18.79], [1.9, 7.61, 18.89], [0.64, 16.58, 19.44], [1.9, 9.98, 19.43], [1.9, 12.38, 19.95], [0.63, 5.85, 20.09], [1.9, 14.94, 20.85], [0.63, 8.38, 21.03], [0.63, 10.76, 21.46], [1.9, 17.28, 21.52], [0.63, 13.16, 21.9], [1.9, 6.53, 22.06], [3.16, 9.89, 2.63], [4.42, 12.02, 2.74], [4.43, 7.66, 2.76], [4.43, 3.29, 2.78], [3.16, 5.44, 2.8], [3.16, 1.07, 2.82], [4.43, 9.13, 4.75], [3.16, 11.3, 4.78], [3.17, 6.93, 4.81], [4.43, 13.49, 4.82], [3.17, 2.56, 4.84], [4.43, 4.72, 4.88], [3.17, 8.4, 6.84], [4.43, 10.57, 6.86], [3.16, 12.76, 6.83], [4.43, 6.21, 6.87], [4.43, 1.83, 6.89], [3.17, 3.99, 6.97], [4.43, 12.06, 8.85], [4.43, 7.7, 8.9], [3.18, 9.84, 8.97], [3.17, 5.5, 8.91], [3.18, 14.22, 8.89], [4.43, 3.21, 9.15], [3.17, 11.48, 10.86], [3.18, 7.12, 10.94], [4.43, 13.72, 10.97], [4.43, 4.86, 10.93], [4.44, 9.36, 11.2], [3.19, 15.93, 11.66], [4.43, 11.89, 12.86], [3.17, 5.53, 12.88], [4.43, 7.74, 13.03], [4.44, 14.38, 13.29], [3.16, 9.89, 13.59], [4.43, 3.64, 13.87], [3.17, 12.72, 14.75], [4.43, 6.09, 14.87], [3.18, 15.12, 15.36], [4.43, 8.49, 15.34], [4.43, 10.88, 15.79], [3.17, 4.35, 16.04], [4.43, 13.41, 16.75], [3.17, 6.87, 16.84], [3.16, 9.27, 17.37], [4.43, 15.82, 17.42], [3.16, 11.64, 17.92], [4.43, 5.13, 18.07], [3.16, 14.15, 18.8], [4.43, 7.61, 18.89], [3.16, 16.58, 19.45], [4.43, 9.98, 19.44], [4.43, 12.38, 19.95], [3.16, 5.85, 20.09], [4.43, 14.94, 20.85], [3.16, 8.38, 21.03], [3.16, 10.76, 21.46], [4.42, 17.28, 21.52], [3.16, 13.16, 21.9], [4.42, 6.53, 22.06], [5.69, 9.89, 2.63], [6.95, 12.01, 2.73], [6.95, 7.66, 2.76], [6.95, 3.29, 2.78], [5.69, 5.44, 2.8], [5.69, 1.07, 2.82], [6.96, 9.13, 4.74], [5.69, 11.3, 4.78], [5.69, 6.93, 4.81], [6.96, 13.48, 4.81], [5.69, 2.56, 4.84], [6.95, 4.73, 4.87], [5.69, 8.4, 6.84], [6.96, 10.55, 6.84], [5.7, 12.76, 6.83], [6.96, 6.21, 6.87], [6.95, 1.82, 6.86], [5.69, 3.99, 6.97], [6.95, 12.03, 8.84], [6.96, 7.71, 8.91], [5.69, 9.85, 8.97], [5.7, 5.5, 8.91], [5.68, 14.21, 8.89], [6.92, 3.26, 9.06], [5.7, 11.48, 10.86], [5.69, 7.12, 10.94], [6.93, 13.66, 10.97], [6.95, 4.89, 10.91], [6.96, 9.34, 11.18], [5.67, 15.94, 11.68], [6.96, 11.91, 12.85], [5.7, 5.53, 12.88], [6.96, 7.73, 13.03], [6.95, 14.39, 13.31], [5.7, 9.89, 13.59], [6.94, 3.66, 13.96], [5.7, 12.72, 14.75], [6.96, 6.1, 14.88], [5.69, 15.12, 15.36], [6.96, 8.5, 15.34], [6.96, 10.89, 15.79], [5.69, 4.35, 16.04], [6.96, 13.42, 16.75], [5.69, 6.87, 16.84], [5.69, 9.27, 17.37], [6.96, 15.82, 17.41], [5.69, 11.64, 17.92], [6.95, 5.13, 18.07], [5.7, 14.15, 18.79], [6.96, 7.61, 18.89], [5.69, 16.58, 19.45], [6.96, 9.98, 19.44], [6.96, 12.38, 19.95], [5.69, 5.85, 20.09], [6.96, 14.94, 20.85], [5.69, 8.38, 21.03], [5.69, 10.76, 21.46], [6.95, 17.28, 21.52], [5.69, 13.16, 21.9], [6.95, 6.53, 22.06], [0.59, 2.1, 10.3]]}, "run_times": ["search for forms and paths on the learned potential PET-MAD, 16 runs (108 to 217 atoms): 2 to 4,860 s each on 8 vCPUs (AMD EPYC, Intel Xeon).", "search for forms and paths on the learned potential PET-MAD (217 atoms): 10,238 s on 16 vCPUs (Intel Xeon).", "force constants on the learned potential PET-MAD, from which DFT's optimiser starts, 18 runs (216 to 217 atoms): 78 to 464 s each on 8 vCPUs (AMD EPYC, Intel Xeon).", "r²SCAN relaxations of forms, paths and saddles in the DFT code, 19 runs (216 to 217 atoms): 12 to 293 s each on one H100.", "r²SCAN single point, with a search for lower electronic states, in the DFT code, 20 runs (108 to 217 atoms): 37 to 87 s each on one H100.", "PBEsol stresses of the perfect crystal, for its lattice, in the DFT code (1 atoms): 4 s on 16 vCPUs (AMD EPYC).", "PBEsol single point, with a search for lower electronic states, in the DFT code, 10 runs (108 to 217 atoms): 23 to 39 s each on one H100.", "RPBE stresses of the perfect crystal, for its lattice, in the DFT code (1 atoms): 5 s on 16 vCPUs (AMD EPYC).", "RPBE single point, with a search for lower electronic states, in the DFT code, 10 runs (108 to 217 atoms): 26 to 46 s each on one H100.", "r²SCAN relaxations of forms, paths and saddles in the DFT code, 4 runs (108 to 109 atoms): 211 to 590 s each on 8 vCPUs (AMD EPYC, Intel Xeon).", "r²SCAN single point, with a search for lower electronic states, in the DFT code (108 atoms): 441 s on 16 vCPUs (AMD EPYC).", "PBEsol single point, with a search for lower electronic states, in the DFT code (108 atoms): 281 s on 16 vCPUs (AMD EPYC).", "RPBE single point, with a search for lower electronic states, in the DFT code (108 atoms): 298 s on 16 vCPUs (AMD EPYC)."]}